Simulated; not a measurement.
{"formula": "Lu3ScO6", "space_group": "R-3", "property": "lattice thermal conductivity", "of": {"temperature_K": 300}, "method": {"name": "the phonons' Boltzmann equation with three-phonon, four-phonon and isotope scattering, and wave-like tunnelling between branches, on forces from r²SCAN", "program": "The DFT code, phono3py 4.13 and FourPhonon 1.3, with our own scripts for the force constants", "known_error": "In our test of r²SCAN near 300 K on 44 crystals that are bonded in three dimensions, it lay typically 13% above single crystals' measured values and 50% above polycrystals', and one in ten was off by a factor of 2."}, "notes": ["Lu and Sc are ordered here on sites with like surroundings, over which a real sample may mix them at random. The conductivity is the ordered model's. Scattering by disorder is left out, so the disordered alloy's may be several times lower, above all where it mixes unlike masses.", "The conductivity is a mean over directions, for the perfect lattice as it is at 0 K, whether or not that survives to this temperature.", "The force constants were fitted to the forces in 70 randomly displaced supercells, with Born charges found by perturbation theory with r²SCAN.", "The strongest bonds set the cubic forces' share, which says little of a loosely held atom.", "The carriers' medians are weighted by the heat that each mode carries, and that of the free path needn't be the product of the other two. These medians follow whichever modes still carry the heat, so more scattering can raise them.", "Branches are counted from the lowest at each wavevector.", "The phonons' mesh has 375 wavevectors, and a listed mode's share of the heat is that of all its equivalent wavevectors together. The modes nearest Γ also stand for the longer waves that the mesh misses, so their shares, and those of the lowest frequencies, depend on the mesh.", "Tunnelling between branches is in the conductivity, and is left out of the shares of the heat and of the medians.", "The grains' walls are taken to scatter every phonon. The values by axis within one grain have the bulk crystal's tunnelling.", "Wavevectors q are in the reciprocal axes of the conventional cell.", "The remaining notes are on the crystal's structure and ground state.", "The gap in r²SCAN is typically 20 to 30% too narrow, by our tests."], "values": {"conductivity_W_per_m_K": 13, "conductivity_by_axis_W_per_m_K": {"a": 14, "b": 14, "c": 12}, "isotopically_pure_conductivity_W_per_m_K": 13, "conductivity_in_100_nm_grains_W_per_m_K": 5.8, "conductivity_by_axis_within_one_100_nm_grain_W_per_m_K": {"a": 6.1, "b": 6.1, "c": 5.2}, "frequency_below_which_heat_is_carried_in_100_nm_grains_cm-1": {"50%": 72, "90%": 142}, "percent_of_heat_by_the_lowest_three_branches_in_100_nm_grains": 67, "lattice_thermal_diffusivity_mm2_per_s": 5.3, "isochoric_heat_capacity_MJ_per_m3_K": 2.46, "heat_carriers": {"median_free_path_nm": 140, "median_speed_km_per_s": 2.9, "median_lifetime_ps": 43, "percent_of_heat_capacity_that_carries_half_the_heat": 0.56}, "frequency_below_which_heat_is_carried_cm-1": {"50%": 55, "90%": 102}, "percent_of_heat_by_frequency_cm-1": {"0 to 20": 5, "20 to 40": 22, "40 to 60": 34, "60 to 80": 16, "80 to 100": 11, "100 to 120": 3, "120 to 140": 2, "over 140": 5}, "percent_of_heat_by_branch": {"1": 26, "2": 31, "3": 25, "4": 4, "5": 3, "6": 1, "7 to 60": 9}, "modes_that_carry_the_most_heat": [{"branch": 3, "at": "q = (1/5, 0, 0)", "equivalent_wavevectors": 6, "frequency_cm-1": 48, "speed_km_per_s": 5.6, "lifetime_ps": 62, "percent_of_heat": 7.5}, {"branch": 2, "at": "q = (1/5, 0, 0)", "equivalent_wavevectors": 6, "frequency_cm-1": 27, "speed_km_per_s": 3.3, "lifetime_ps": 140, "percent_of_heat": 5.7}, {"branch": 3, "at": "q = (0, 1/5, 1/5)", "equivalent_wavevectors": 6, "frequency_cm-1": 59, "speed_km_per_s": 5.4, "lifetime_ps": 53, "percent_of_heat": 4.8}, {"branch": 1, "at": "q = (1/5, 0, 0)", "equivalent_wavevectors": 6, "frequency_cm-1": 24, "speed_km_per_s": 2.9, "lifetime_ps": 130, "percent_of_heat": 4.1}, {"branch": 3, "at": "q = (1/5, 0, 1/5)", "equivalent_wavevectors": 6, "frequency_cm-1": 58, "speed_km_per_s": 5.3, "lifetime_ps": 39, "percent_of_heat": 3.4}, {"branch": 2, "at": "q = (1/5, 0, 1/5)", "equivalent_wavevectors": 6, "frequency_cm-1": 33, "speed_km_per_s": 3.1, "lifetime_ps": 100, "percent_of_heat": 3.1}, {"branch": 1, "at": "q = (0, 0, 1/5)", "equivalent_wavevectors": 2, "frequency_cm-1": 18, "speed_km_per_s": 2.9, "lifetime_ps": 330, "percent_of_heat": 2.7}, {"branch": 2, "at": "q = (0, 0, 1/5)", "equivalent_wavevectors": 2, "frequency_cm-1": 18, "speed_km_per_s": 2.9, "lifetime_ps": 330, "percent_of_heat": 2.7}], "heat_capacity_weighted_anharmonic_linewidth_percent_of_frequency": 1.4, "cubic_forces_at_classical_thermal_displacements_percent_of_harmonic": 14, "four_phonon_percent_of_heat_carrying_phonons_scattering": 3, "tunnelling_percent_of_conductivity": 3}, "structure": {"cell": {"a": 9.266, "c": 10.786}, "sites": [["Lu", "18f", 0.0411, 0.2666, 0.2062], ["Sc", "3a", 0, 0, 0], ["Sc", "3b", 0, 0, 0.5], ["O", "18f", 0.0258, 0.2112, 0.4024], ["O", "18f", 0.0279, 0.1865, 0.8771]], "relaxed_in": "r²SCAN", "starting_structure": "a guess, made by putting other elements into another crystal's structure, and relaxing or resizing it with learned potentials"}, "ground_state": {"method": "r²SCAN", "program": "dft", "energy_above_hull_meV_per_atom": 0, "magnetic_order": "none"}, "notes_on_the_results": {"notes": ["The conductivity would be 3% higher without four-phonon scattering, and unchanged in the relaxation-time approximation.", "Our own correction for the longest sound waves, which phono3py's mesh samples poorly, gives 17% of the conductivity.", "Tunnelling isn't calculated again for the mean values without four-phonon scattering, with one isotope of each element and in grains, but is held at 0.37 W/(m K).", "By the fitted force constants, the lowest optical mode at Γ is 86 cm⁻¹, with 86% of its kinetic energy on Lu; and the lowest mode of the waves that double the cell, at q = (1/2, 0, 1/2), is 64 cm⁻¹, with 84% of its kinetic energy on Lu and 10% on O.", "A separate calculation of its harmonic spectrum, by frozen waves, found no imaginary mode at its own wavevectors."]}, "run_times": {"this_property": ["Drawing of randomly displaced supercells: 3 s on 4 vCPUs (AMD EPYC).", "r²SCAN single point, 68 runs: from 12 s (80 atoms, 4 k-points) to 37 s (100 atoms, 2×2×2 k-mesh) on 16 vCPUs (AMD EPYC), summing to 22 min.", "r²SCAN single point, 6 runs (60 atoms, 4 k-points): 17 to 23 s each on 4 vCPUs (AMD EPYC), summing to 1.9 min.", "r²SCAN DFPT permittivity and Born charges with their ground state (20 atoms, 54 k-points, further k-points of its own for the field's response): 14 s on 16 vCPUs (AMD EPYC).", "phono3py and FourPhonon, phonon Boltzmann transport with three-phonon scattering and randomly sampled four-phonon processes, after a fit of force constants to given forces (20 atoms, 375 three-phonon q-points): 4.8 min on 16 vCPUs (AMD EPYC).", "Together these used 7.3 vCPU-hours."]}}